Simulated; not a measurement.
{"reaction": "MoH2(EtCp)2 + O → MoH(EtCp)2 + OH", "what": "Abstraction in the gas: O takes H from Mo.", "abbreviations": {"EtCp": "ethylcyclopentadienyl, C7H9"}, "about": "One reaction of two uncharged molecules in the gas. The first is a precursor for atomic layer or chemical vapour deposition, a fragment of one or the product of its earlier exchanges, and the other a co-reactant, etchant, by-product or radical that it may meet. Such reactions run where doses overlap, and are only analogues of those on a surface. The reaction was listed by rule, so the same pair may react faster in another way, and its molecules may never have been made. Each is taken as a monomer, though some, such as BH3 and many of Al's, dimerise. Formulas show which atoms are joined, and no multiple bonds.", "method": {"program": "PySCF 2.15.1, in Gaussian basis sets with density fitting. Elements beyond Kr have scalar-relativistic core potentials, and lighter ones no relativity.", "search": "The learned potential OrbMol-v2 searched each molecule's shapes, conformers and spins. It sought the path from random guesses with the bonds half made, and by drawing the free molecules together, and followed each saddle down on both sides. Isomers of one complex are taken to interconvert freely.", "structures": "The lowest few forms of each molecule and the lowest path's saddles were relaxed in ωB97X-D3(BJ), in def2-TZVP with def2-SVP on C and H. So were that path's intermediates, and the reactants' complex and the deepest one where the potential binds them by over 34 kJ/mol, in one whole spin. That functional also gave the harmonic vibrations (by finite differences), the dipoles, the Mayer bond orders and the Hirshfeld charges, whose free atoms are spherical, spin-restricted Hartree–Fock ones.", "energies": "Single points on those structures in def2-TZVPD, with no counterpoise correction. ωB97M-V is the main method, and each molecule has the spin that is lowest in it. Open shells are unrestricted, and so is a singlet saddle, pair's complex or molecule with a partly filled d shell, where ωB97X-D3(BJ) finds that lower. Those states were tested for stability only in that functional, from which the others start. The d⁰ molecules of Cr, Ru and Os were tested too, unless a doubt says otherwise, but are taken as open shells only where all four functionals prefer that by 8 kJ/mol or more, since exact exchange favours it. Other singlet molecules are restricted and untested. r²SCAN has no exact exchange, and usually puts barriers too low. Spin–orbit coupling is left out, but for the levels of free O, OH and halogen atoms, which are from separate first-order PBE0 runs in our DFT code.", "thermal_terms": "Ideal gases at 1 bar, of rigid rotors with unscaled harmonic vibrations, each in one conformer. The entropy of modes under about 100 cm⁻¹ is damped by Grimme's formula. All the methods share these terms.", "rates": "Transition-state theory from the free reactants over each saddle, with Eckart's tunnelling. That is in series with their meeting, as hard spheres 5 Å across, and with the products' parting, by detailed balance with such a meeting (or for a single product, with its falling apart at kT/h). They're forward rates, in the limit of high pressure, with any complex in a steady state. An error of 10 kJ/mol changes one eightfold at 300 °C. The shared entropies' error can be tenfold too, and isn't in the spread."}, "known_errors": ["Against measurements on small molecules, ωB97M-V missed three of our five marks. Its reaction enthalpies are off by 7 kJ/mol on average (8%) in 27 cases with no transition metal, which passed, and by 20 (24%) in 14 with one, which missed. Its 16 rates of abstraction are off threefold on average, which passed. Its 12 other rates are off twentyfold, and their changes between like cases by 106%, which missed. The worst are its only two of transition metals: Ti(NMe2)4 with NH3 is ten million times too slow, for no known reason, and Fe(CO)4 with H2, which changes spin, 20,000 times too fast. Its 20 activation energies are off by 7 kJ/mol (42%), which missed. In that order CCSD(T), which lacks that Ti case, is off by 6%, 16%, elevenfold, eightfold and 21%. Four more cases have no calculated rate. Nearly all the rates are of silanes and germanes, and none is of Mo, W, Ru, Rh or Ir, nor of an exchange between centres, a silylation, an addition to an oxo or a transfer of O.", "In 47 random cases with a rate, most of them small, a separate search from other random starts gave one over ten times higher in 1 (2%), by 300,000 times, and over ten times lower in 2.", "DFT refines only the potential's lowest saddle for a stage, unless that fails. "], "molecules": {"MoH2(EtCp)2": {"spin": "singlet", "reacting_bonds": ["Mo–H 1.67 Å, order 0.84"], "charges_e": ["Mo +0.35"], "dipole_D": 0.99, "symmetry_number": 1}, "O": {"spin": "triplet", "dipole_D": 0.0, "symmetry_number": 1}, "MoH(EtCp)2": {"spin": "doublet", "charges_e": ["Mo +0.36"], "dipole_D": 0.25, "symmetry_number": 1}, "OH": {"spin": "doublet", "reacting_bonds": ["O–H 0.98 Å, order 0.99"], "charges_e": ["O -0.17"], "dipole_D": 1.75, "symmetry_number": 1}}, "reaction_enthalpy_at_298_K_kJ_mol": {"ωB97M-V": -154.0, "PW6B95-D3(BJ)": -148.1, "PBE0-D3(BJ)": -152.1, "r²SCAN-D4": -155.4, "range": "7.3 kJ/mol, 5% of their mean size", "signs": "agree"}, "of_which_zero_point_kJ_mol": -3.2, "reaction_entropy_at_298_K_J_mol_K": 25.2, "ωB97M-V_reaction_free_energy_at_1_bar_kJ_mol": {"100 °C": -163.3, "200 °C": -165.7, "300 °C": -168.0, "400 °C": -170.3}, "paths": [{"whole_spin": "triplet", "tries": 88, "path": "The lowest found. A lower one may exist.", "stages": [{"no_saddle_in_DFT": "On the potential the free reactants can fall together into the products' complex with no barrier. ωB97X-D3(BJ) single points at 18 places on that approach, from +21 to -350 kJ/mol over those molecules in their lowest spins, rise by 5 kJ/mol, so there may be a barrier of up to about that, but a search from their top found no saddle of this reaction."}], "lowest_complexes_found": [{"what": "the products' complex", "enthalpy_over_the_free_reactants_at_298_K_kJ_mol": {"ωB97M-V": -366.9, "PW6B95-D3(BJ)": -357.6, "PBE0-D3(BJ)": -355.0, "r²SCAN-D4": -383.7, "range": "28.7 kJ/mol, 8% of their mean size", "signs": "agree"}, "entropy_at_298_K_J_mol_K": -101.0, "parting": ["Mo–H 2.51 Å, order 0.05"], "forming": ["O–H 0.96 Å, order 0.94"], "other_bonds_between_the_two": ["Mo–O 1.96 Å, order 0.97"], "charge_on_the_first_reactants_atoms_e": 0.38, "spin_on_them": 1.92}, {"what": "the reactants' complex", "enthalpy_over_the_free_reactants_at_298_K_kJ_mol": {"ωB97M-V": -117.9, "PW6B95-D3(BJ)": -128.4, "PBE0-D3(BJ)": -128.8, "r²SCAN-D4": -173.8, "range": "55.9 kJ/mol, 41% of their mean size", "signs": "agree"}, "entropy_at_298_K_J_mol_K": -111.0, "parting": ["Mo–H 1.68 Å, order 0.78"], "forming": ["O–H 1.94 Å, order 0.07"], "other_bonds_between_the_two": ["Mo–O 1.89 Å, order 1.20"], "charge_on_the_first_reactants_atoms_e": 0.34, "spin_on_them": 1.13}]}], "rates": {"no_saddle": "The methods enter only by the reaction's free energy, so their agreement says nothing of the rate's error.", "°C": [100, 200, 300, 400], "log10_rate_constant_cm3_per_molecule_and_s": {"hard spheres": [-9.2, -9.2, -9.2, -9.1]}, "ωB97M-V_log10_chance_per_collision": [0.0, 0.0, 0.0, 0.0], "ωB97M-V_limited_at_300_°C_by": "the reactants' meeting, so this is only a ceiling, and the need to line up can make the real rate far lower"}, "doubts": ["Some of these results are doubtful; see the notes after them."], "notes_on_the_results": {"doubts": ["A stage of the triplet path has no saddle in DFT, and its rate takes that stage to be no bottleneck.", "At 100 °C and 1 bar a complex's free energy in ωB97M-V is 166 kJ/mol under both the free reactants' and the products'. So once collisions have cooled it the pair can be held there, and the products may come far more slowly than this rate, which counts only free reactants."]}, "run_times": ["search over shapes, conformers and spins, with the learned potential OrbMol-v2, 2 runs (34 to 35 atoms): 283 to 344 s each on 16 vCPUs (Intel Xeon).", "ωB97X-D3(BJ) relaxations and vibrations, and single points in four functionals, in PySCF, 2 runs (34 to 35 atoms): 4,807 to 12,115 s each on 16 vCPUs (AMD EPYC).", "ωB97X-D3(BJ) relaxations and vibrations, and single points in four functionals, in PySCF, 2 runs (1 to 2 atoms): 5 to 7 s each on 4 vCPUs (AMD EPYC).", "search over shapes, conformers and spins, with the learned potential OrbMol-v2 (2 atoms): 9 s on 4 vCPUs (Intel Xeon).", "search for a reaction's path, with the learned potential OrbMol-v2 (36 atoms): 2,969 s on 16 vCPUs (AMD EPYC).", "ωB97X-D3(BJ) single points along a path, and a saddle search from its top, in PySCF (36 atoms): 55,671 s on 16 vCPUs (AMD EPYC).", "ωB97X-D3(BJ) relaxation of a complex, its vibrations, and single points in four functionals, in PySCF, 2 runs (36 atoms): 10,478 to 11,482 s each on 16 vCPUs (AMD EPYC)."]}